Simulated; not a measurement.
{"series": "Selective deposition: Hf(NMe₂)₄ [tetrakis(dimethylamido)hafnium] on a layer of EtOH [ethanol] on each surface", "what_changes": "the surface", "about": "These values are gathered from the members' own records, and the series may have further members that aren't given here. A pair of members is compared in the methods that have both. The methods disagree on it if two put it in opposite orders, each by more than any stated margin, and it's otherwise too close to tell if one is within that margin. Signs are counted likewise. A percentage is null where the mean size is within the margin. Agreement between methods doesn't show that they're right.", "quantities": [{"quantity": "the whole precursor's adsorption energy on the full layer, in eV", "methods_and_checks": ["Plane-wave PAW DFT on slabs in the DFT code. Learned potentials proposed the structures, r²SCAN+rVV10 converged them, and any other method is a single point on those. Energies have no zero-point terms. Each member has the fastest of its searched reactions, by transition-state theory at 250 °C and 10 Pa, so the sort can change along the series. A product can fall back until its by-product leaves, or until a further step uses it up, which is assumed to take a second. An H atom that splits off an arriving molecule on a metal is assumed not to return. The layer is one packing in a small periodic cell, on an ideal slab, and a missing molecule repeats in every cell. A real layer has a range of gaps, and boundaries and dirt, and can spread aside to make room. A co-reactant can also change it, as by hydrolysing a silane's remaining ligands. So these numbers don't say whether a real film grows. No barrier in a layer has been checked against a measurement. Forty cases on layers were searched again, from another seed and with twice the effort. In r²SCAN+rVV10, 76 bound states moved by 0.06 eV on average (5% of the binding), and three were lower by 0.2 to 0.9 eV. 126 reactions' tops moved by 0.15 eV (13% of their mean distance from the gas's level): 12 were lower by 0.2 to 1.3 eV, and 14 higher by 0.2 to 1.0. So the fastest rate at 250 °C moved over a hundredfold on 17 of 75 faces. Both searches share their potentials and their rules for sites, and can miss the same path. These are calculated steps on ideal slabs, and no forecast of whether or where a film grows, even where the methods agree. A rule that we built on such steps called 22 of 50 published cases of selective deposition rightly (44%), where always saying “no selectivity” gets 25."], "members": [{"member": "Cu₂O(100) with 5.6 bridging OH per nm² (a model of copper's native oxide)", "r²SCAN+rVV10": -0.59, "rev-vdW-DF2": -0.52, "optB88-vdW": -0.79, "HSE06-D3(BJ)": -0.65}, {"member": "a disordered RuO₂ layer on Ru(0001), with 3.8 OH per nm² (a model of ruthenium's native oxide)", "r²SCAN+rVV10": -1.06, "rev-vdW-DF2": -0.89, "optB88-vdW": -1.28}, {"member": "amorphous MoO₃ with 4.1 OH per nm² (a model of molybdenum's native oxide)", "r²SCAN+rVV10": -1.88, "rev-vdW-DF2": -1.32, "optB88-vdW": -1.87, "HSE06-D3(BJ)": -1.71}, {"member": "amorphous Ta₂O₅ with 4.7 OH per nm²", "r²SCAN+rVV10": -1.43, "rev-vdW-DF2": -0.99, "optB88-vdW": -1.47, "HSE06-D3(BJ)": -1.29, "ωB97M-V": -1.72}, {"member": "amorphous TiO₂ with 4.1 OH per nm²", "r²SCAN+rVV10": -1.7, "rev-vdW-DF2": -1.34, "optB88-vdW": -1.81, "HSE06-D3(BJ)": -1.67}, {"member": "bare C54-TiSi₂(001)", "r²SCAN+rVV10": -0.62, "rev-vdW-DF2": -0.5, "optB88-vdW": -0.77}, {"member": "bare Co(0001)", "r²SCAN+rVV10": -0.67, "rev-vdW-DF2": -0.58, "optB88-vdW": -0.86}, {"member": "bare Cu(111)", "r²SCAN+rVV10": -0.64, "rev-vdW-DF2": -0.53, "optB88-vdW": -0.82}, {"member": "bare Mo(110)", "r²SCAN+rVV10": -0.63, "rev-vdW-DF2": -0.56, "optB88-vdW": -0.87}, {"member": "bare Ru(0001)", "r²SCAN+rVV10": -0.68, "rev-vdW-DF2": -0.54, "optB88-vdW": -0.82}, {"member": "bare TiN(100)", "r²SCAN+rVV10": -0.57, "rev-vdW-DF2": -0.49, "optB88-vdW": -0.76}, {"member": "bare W(110)", "r²SCAN+rVV10": -0.73, "rev-vdW-DF2": -0.61}, {"member": "hydroxylated monoclinic ZrO₂(-111), with 4.5 bridging OH per nm²", "r²SCAN+rVV10": -0.65, "rev-vdW-DF2": -0.55, "optB88-vdW": -0.84, "HSE06-D3(BJ)": -0.73, "ωB97M-V": -0.74}, {"member": "wurtzite CoO(0001) with 5.7 bridging OH per nm² (a model of cobalt's native oxide)", "note": "On the cobalt oxide, rev-vdW-DF2 and optB88-vdW nearly close the slab's gap (to 0.1 and 0.2 eV, against 0.9 in r²SCAN+rVV10 and 2.6 in HSE06-D3(BJ)), so their values there deserve less trust. For two layers' loss by heat they put the products 0.4 to 1.1 eV (18 to 36%) below r²SCAN+rVV10's, where HSE06-D3(BJ) put them 0.3 eV above.", "r²SCAN+rVV10": -0.66, "rev-vdW-DF2": -0.58, "optB88-vdW": -0.88, "HSE06-D3(BJ)": -0.68}]}, {"quantity": "the energy of the fastest reaction's top on the full layer, from the reactants, in eV"}, {"quantity": "the whole precursor's adsorption energy on the layer with one molecule missing, in eV", "methods_and_checks": ["Plane-wave PAW DFT on slabs in the DFT code. Learned potentials proposed the structures, r²SCAN+rVV10 converged them, and any other method is a single point on those. Energies have no zero-point terms. Each member has the fastest of its searched reactions, by transition-state theory at 250 °C and 10 Pa, so the sort can change along the series. A product can fall back until its by-product leaves, or until a further step uses it up, which is assumed to take a second. An H atom that splits off an arriving molecule on a metal is assumed not to return. The layer is one packing in a small periodic cell, on an ideal slab, and a missing molecule repeats in every cell. A real layer has a range of gaps, and boundaries and dirt, and can spread aside to make room. A co-reactant can also change it, as by hydrolysing a silane's remaining ligands. So these numbers don't say whether a real film grows. No barrier in a layer has been checked against a measurement. Forty cases on layers were searched again, from another seed and with twice the effort. In r²SCAN+rVV10, 76 bound states moved by 0.06 eV on average (5% of the binding), and three were lower by 0.2 to 0.9 eV. 126 reactions' tops moved by 0.15 eV (13% of their mean distance from the gas's level): 12 were lower by 0.2 to 1.3 eV, and 14 higher by 0.2 to 1.0. So the fastest rate at 250 °C moved over a hundredfold on 17 of 75 faces. Both searches share their potentials and their rules for sites, and can miss the same path. These are calculated steps on ideal slabs, and no forecast of whether or where a film grows, even where the methods agree. A rule that we built on such steps called 22 of 50 published cases of selective deposition rightly (44%), where always saying “no selectivity” gets 25."], "members": [{"member": "Cu₂O(100) with 5.6 bridging OH per nm² (a model of copper's native oxide)", "r²SCAN+rVV10": -0.68, "rev-vdW-DF2": -0.56, "optB88-vdW": -0.86, "HSE06-D3(BJ)": -0.73}, {"member": "a disordered RuO₂ layer on Ru(0001), with 3.8 OH per nm² (a model of ruthenium's native oxide)", "r²SCAN+rVV10": -1.1, "rev-vdW-DF2": -0.94, "optB88-vdW": -1.33}, {"member": "amorphous MoO₃ with 4.1 OH per nm² (a model of molybdenum's native oxide)", "r²SCAN+rVV10": -2.22, "rev-vdW-DF2": -1.79, "optB88-vdW": -2.32, "HSE06-D3(BJ)": -2.26}, {"member": "amorphous Ta₂O₅ with 4.7 OH per nm²", "r²SCAN+rVV10": -1.99, "rev-vdW-DF2": -1.57, "optB88-vdW": -2.03, "HSE06-D3(BJ)": -1.91, "ωB97M-V": -2.24}, {"member": "amorphous TiO₂ with 4.1 OH per nm²", "r²SCAN+rVV10": -1.78, "rev-vdW-DF2": -1.35, "optB88-vdW": -1.86, "HSE06-D3(BJ)": -1.75}, {"member": "bare C54-TiSi₂(001)", "r²SCAN+rVV10": -0.83, "rev-vdW-DF2": -0.72, "optB88-vdW": -1.05}, {"member": "bare Co(0001)", "r²SCAN+rVV10": -0.66, "rev-vdW-DF2": -0.55, "optB88-vdW": -0.83}, {"member": "bare Cu(111)", "r²SCAN+rVV10": -0.99, "rev-vdW-DF2": -0.58, "optB88-vdW": -1.0}, {"member": "bare Mo(110)", "r²SCAN+rVV10": -0.66, "rev-vdW-DF2": -0.55, "optB88-vdW": -0.85}, {"member": "bare Ru(0001)", "r²SCAN+rVV10": -0.57, "rev-vdW-DF2": -0.27, "optB88-vdW": -0.66}, {"member": "bare TiN(100)", "r²SCAN+rVV10": -0.73, "rev-vdW-DF2": -0.58, "optB88-vdW": -0.9}, {"member": "bare W(110)", "r²SCAN+rVV10": -0.71, "rev-vdW-DF2": -0.57, "optB88-vdW": -0.84}, {"member": "hydroxylated monoclinic ZrO₂(-111), with 4.5 bridging OH per nm²", "r²SCAN+rVV10": -1.08, "rev-vdW-DF2": -0.74, "optB88-vdW": -1.19, "HSE06-D3(BJ)": -1.26, "ωB97M-V": -1.29}, {"member": "wurtzite CoO(0001) with 5.7 bridging OH per nm² (a model of cobalt's native oxide)", "note": "On the cobalt oxide, rev-vdW-DF2 and optB88-vdW nearly close the slab's gap (to 0.1 and 0.2 eV, against 0.9 in r²SCAN+rVV10 and 2.6 in HSE06-D3(BJ)), so their values there deserve less trust. For two layers' loss by heat they put the products 0.4 to 1.1 eV (18 to 36%) below r²SCAN+rVV10's, where HSE06-D3(BJ) put them 0.3 eV above.", "r²SCAN+rVV10": -0.67, "rev-vdW-DF2": -0.56, "optB88-vdW": -0.85, "HSE06-D3(BJ)": -0.72}]}, {"quantity": "the energy of the fastest reaction's top on the layer with one molecule missing, from the reactants, in eV"}]}